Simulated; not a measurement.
{"property": "local vibrational modes of a defect", "host": "4H-SiC", "formula": "SiC", "defect": "P on a site of Si paired with a vacancy of Si", "symbol": "P_Si–v_Si", "charge": "-3", "space_group_of_the_host": "P6_3mc", "series": ["Local modes of P on a site of Si paired with another defect, in 4H-SiC", "Local modes of P_Si–v_Si in 4H-SiC, by charge", "Local modes of P_Si–v_Si(-3) across hosts"], "method": "Every value is calculated by DFT, and not measured, in the plane-wave PAW program VASP 6.6.1, and is in the meta-GGA r²SCAN unless it's under another method's name. The cell has 96 sites, on the lattice of r²SCAN in our DFT code, with one mean-value k-point, a cutoff of 500 eV and the PAW files C_GW_new, P_GW and Si. Its charge has a uniform background, and its forces no correction for that. Each run began with a rough one in PBEsol, from neutral atoms, whose mismatch in charge can set off a BRMIX warning there. The form and spin that it starts from were the lowest at this charge in HSE06, in a search of many sites, shapes and spins in our DFT code, on an earlier build, in which this charge is stable for some Fermi levels. That leaves out states whose carrier spreads into the host's bands. Such a search misses a lower form in about 4% of cases. r²SCAN relaxed that start, and moved the light atom (P#1) by ±0.02 Å along three axes. The other force constants began as the perfect supercell's in r²SCAN, with guessed springs for new bonds. Those that a local mode needs were then calculated, by further moves along it, until at least 95% of it lay along calculated moves. That analysis is by our own code. To compare methods, the screened hybrid HSE06 and the GGAs PBEsol and RPBE were each set to relax the defect in that cell, and to move it there along the highest of those modes, up to three (only the highest of a degenerate set), allowing for a small change in their shape. All keep that one lattice. Each method's own would change its values. There is no dispersion term, spin–orbit coupling, temperature or zero-point expansion of the lattice.", "lab_check": "For modes of heavier atoms, r²SCAN passed a check against 45 measured lines in semiconductors, with none in an oxide. It found no mode for one. Its harmonic values of the rest were 2.0% off on average and 9% at worst, and its changes between defects in one host were 8% off, with the right sign in 269 of the 270 that were over 3%. HSE06 was about 2% off, and PBEsol and RPBE 3 to 4% too low. Over both H and heavier atoms, 45 isotope shifts were 4.6% off. Most of the measured lines were read in abstracts, reviews and tables, and no mode in a gap of the host's bands was among them.", "known_error": "In 95 defects in oxides, nitrides and other crystals with wide gaps, a cell of about twice this size changed local modes by 0.5% on average and 2.6% at most, but for one that relaxed otherwise. A 2×2×2 k-mesh changed those of about 120 defects by 0.2% on average and 3% at most. Harder PAW files at 950 eV changed 115 defects' modes by 0.5% on average and 7% at most. Moving every atom changed three defects' by at most 0.2%. A mode near a band's edge can count as local in one cell and not in another, and one can be missed if it's weakly localised, above all in a gap, or if it lies mostly on a displaced neighbour. Under 1,000 cm⁻¹ HSE06's values, which come from its forces, are now and then rough. ", "definitions": "A local mode here lies outside the perfect crystal's phonon bands (over 1% above their top, or in a gap and 2.5% clear of them), and has at least 30% of its kinetic energy on the light atoms and their neighbours. The defect's other atoms may have modes of their own, which are given apart, and only where they were calculated and lie over 2% above the bands. The point group is that of the atoms within about 3 Å of the defect, to 0.05 Å. Modes that it makes degenerate are given as one, at their mean, since the cell's shape and its k-points can split them, and can lower the point group too. Wavenumbers are harmonic unless they're called anharmonic, and are for each element's commonest isotope. Whether a mode shows in infrared absorption or Raman scattering isn't calculated. A light atom's force constants and own wavenumbers are with every other atom held, along its three principal axes, and aren't lines of a spectrum. Its quartiles are those of the wavenumbers among which its kinetic energy along that axis is shared once all atoms move. Inside the host's bands these are rough, since they rest mostly on the perfect crystal's force constants, and are no sharp lines. A small v is a vacancy.", "notes": ["The calculated moves show that the defect has a further mode above the host's bands. It has no value here, as it lies mostly on other atoms, or wasn't calculated in full.", "HSE06 has no value for a mode that may mix strongly with others in that method, or that it found unstable."], "structure_in_r²SCAN": {"shape": "One P lies on a 4-fold site of Si, with 4 C at 1.69 to 1.85 Å. A 4-fold site of Si is empty, 3.05 Å from the P.", "point_group": "Cs", "atoms_Å": {"P#1": "0.000 0.000 0.000", "C#2": "0.171 0.098 1.681", "C#3": "-0.024 1.715 -0.681", "C#4": "1.479 -0.884 -0.685", "C#5": "-1.497 -0.867 -0.670", "C#6": "0.009 3.522 -3.174"}, "largest_force_left_eV/Å": 0.007}, "electrons_in_r²SCAN": {"net_spin_μB": 0, "least_gap_within_one_spin_at_the_k_point_eV": 1.54, "energies_of_other_net_spins_above_it_unrelaxed_eV": {"2 μB": 1.63}}, "top_of_the_host's_phonon_bands_in_r²SCAN": "956 cm⁻¹, from the force constants of a perfect cell of 160 sites. Those lack the long-range field of the longest longitudinal optical waves, which may lie higher, or in a gap. Without that field a gap among the optical bands can also close, and a mode in it then isn't listed.", "local_modes": [{"r²SCAN_wavenumber_cm⁻¹": 1039, "degeneracy": 1, "lies": "9% above the host's phonon bands", "motion": "It mainly stretches C#2–P#1.", "shares_of_its_kinetic_energy": {"C#2": 0.66, "P#1": 0.11}, "moves_for_a_longest_of_1": {"P#1": "-0.04 -0.02 -0.25", "C#2": "0.28 0.15 0.95", "C#6": "0.01 0.04 -0.04"}, "changes_of_bonds_with_those_moves": {"P#1–C#2": 1.24, "P#1–C#5": -0.12}, "isotopes_in_r²SCAN": [{"change": "¹³C in place of ¹²C at C#2", "no_value": "It then mixes with other modes, or no longer counts as local."}], "by_method_cm⁻¹": {"r²SCAN": 1039, "HSE06": 1049, "PBEsol": 1021, "RPBE": 1018}, "methods'_range_as_%_of_their_mean": 3.0}, {"r²SCAN_wavenumber_cm⁻¹": 701, "degeneracy": 1, "lies": "in the gap between the host's phonon bands, from 627 to 740 cm⁻¹", "motion": "It's mostly a motion of other atoms, with under a tenth of its kinetic energy on P#1.", "shares_of_its_kinetic_energy": {"C#5": 0.45, "C#6": 0.15, "C#3": 0.07, "P#1": 0.06}, "moves_for_a_longest_of_1": {"P#1": "0.17 0.15 0.00", "C#2": "-0.06 -0.01 0.03", "C#3": "-0.26 -0.27 -0.06", "C#4": "-0.07 0.14 -0.03", "C#5": "-0.59 -0.81 -0.01", "C#6": "-0.12 0.05 0.56"}, "changes_of_bonds_with_those_moves": {"P#1–C#3": -0.36, "P#1–C#4": -0.18, "P#1–C#5": 1.06}, "isotopes_in_r²SCAN": [{"change": "¹³C in place of ¹²C at C#5", "wavenumber_cm⁻¹": 684, "shift_cm⁻¹": -16.6}], "by_method_cm⁻¹": {"r²SCAN": 701, "PBEsol": 699, "RPBE": 701}, "methods'_range_as_%_of_their_mean": 0.3}, {"r²SCAN_wavenumber_cm⁻¹": 697, "degeneracy": 1, "lies": "in the gap between the host's phonon bands, from 627 to 740 cm⁻¹", "motion": "It's mostly a motion of other atoms, with under a tenth of its kinetic energy on P#1.", "shares_of_its_kinetic_energy": {"C#5": 0.51, "C#3": 0.08, "C#4": 0.07, "C#6": 0.04}, "moves_for_a_longest_of_1": {"P#1": "0.10 -0.02 -0.01", "C#3": "0.39 -0.10 -0.04", "C#4": "-0.28 -0.26 0.00", "C#5": "-0.78 0.63 0.03", "C#6": "-0.07 0.04 0.25"}, "changes_of_bonds_with_those_moves": {"P#1–C#4": -0.2, "P#1–C#5": 0.4}, "isotopes_in_r²SCAN": [{"change": "¹³C in place of ¹²C at C#5", "wavenumber_cm⁻¹": 681, "shift_cm⁻¹": -15.7}], "by_method_cm⁻¹": {"r²SCAN": 697, "HSE06": 703, "PBEsol": 686, "RPBE": 693}, "methods'_range_as_%_of_their_mean": 2.4}], "light_atoms_in_r²SCAN": [{"atom": "P#1", "neighbours_Å": {"C#2": 1.693, "C#3": 1.845, "C#4": 1.854, "C#5": 1.855}, "principal_axes": [{"axis": "0.14 0.07 0.99", "force_constant_eV/Å²": 39.9, "own_wavenumber_cm⁻¹": 592, "quartiles_cm⁻¹": [320, 440, 640]}, {"axis": "-0.42 0.91 0.00", "force_constant_eV/Å²": 28.3, "own_wavenumber_cm⁻¹": 498, "quartiles_cm⁻¹": [360, 430, 570]}, {"axis": "0.90 0.41 -0.16", "force_constant_eV/Å²": 24.9, "own_wavenumber_cm⁻¹": 467, "quartiles_cm⁻¹": [310, 410, 550]}]}], "bonds_by_method_Å": {"P#1–C#2": {"r²SCAN": 1.693, "HSE06": 1.692, "PBEsol": 1.699, "RPBE": 1.702}}, "host_crystal": {"primitive_cell_Å": ["3.0779 0.0000 0.0000", "-1.5390 2.6655 0.0000", "0.0000 0.0000 10.0772"], "supercell_matrices": {"96 sites": [[4, 2, 0], [-2, 2, 0], [1, 2, 1]]}}, "run_times": ["r²SCAN relaxation, force constants and local modes, in VASP, in the small cell (95 atoms): 7,309 s on 16 vCPUs (AMD EPYC).", "HSE06 relaxation and displacements, in VASP, in the small cell (95 atoms): 1,505 s on 32 vCPUs (AMD EPYC).", "PBEsol relaxation and displacements, in VASP, in the small cell (95 atoms): 423 s on 16 vCPUs (AMD EPYC).", "RPBE relaxation and displacements, in VASP, in the small cell (95 atoms): 327 s on 16 vCPUs (AMD EPYC).", "r²SCAN single point at another spin, in VASP, in the small cell (95 atoms): 216 s on 16 vCPUs (Intel Xeon)."]}